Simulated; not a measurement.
{"material": "Fm-3m LaP(100) on F-43m CdSe(100)", "family": "junctions of semiconductors and insulators", "design": {"substrate": "CdSe F-43m", "film": "LaP", "fit": 1}, "method": "One abrupt interface between two stoichiometric slabs in vacuum, at 0 K, with the film strained to the substrate. Indices are on the axes of each space group's standard setting. Each crystal was relaxed beforehand in r²SCAN+rVV10 in VASP. The learned potential PET-MAD ranked its faces and endings, and with D3 chose the arrangement, and but for magnetic metals and some other magnets set the film's thinning and inner displacements and each slab's far face, which DFT holds as they are. r²SCAN+rVV10 in our DFT code (PAW, 480 eV, dipole correction) relaxed up to 6 Å on each side of the interface, and the same atoms of each slab alone, for up to three pairs of endings. The values are those of the pair with the highest work of separation less the cost of its two cuts, which is the potential's less what the bare slabs gain in DFT. Band edges are those of the unstrained bulk crystals in HSE06, plus any spin–orbit shift from r²SCAN in VASP, lined up by the atoms' potentials in each slab's middle, and followed to the interface along any field there.", "check_against_measurements": {"summary": "The valence offsets were compared with published measurements on 103 pairs, whatever face was measured, and the conduction offsets on 40, many of them derived from measured gaps. They were 0.91 and 0.93 eV off (root mean square). Half of the valence offsets were within 0.38 eV, but 19 missed by over 1 eV, and the worst by 3.9 eV. Sorted afterwards, those with a face that is said to be made neutral by a partly filled plane, or with a warning of a field, did no better than predicting no change, and those with a gap of over 6 eV were about 1.2 eV off. The work and the dipole are unchecked. About a fifth of the library was added after this comparison: most of its magnets, ordered alloys and semimetals, every crystal of over 24 atoms, and those with Pr, Nd or a noble gas.", "properties": {"valence offset": {"bar": "missed, with a mean error in a change of 0.92 eV, against a bar of 0.35 and 1.76 for predicting no change", "least_change_taken_as_resolved": "0.95 eV"}, "conduction offset": {"bar": "missed, with a mean error in a change of 0.70 eV, against a bar of 0.35 and 1.42 for predicting no change", "least_change_taken_as_resolved": "0.95 eV"}}}, "known_limit": "Our DFT code often warns that a k-mesh, which is shifted off Γ, lacks the crystal's symmetry. For 107 bulk crystals with that warning, the HSE06 gaps were within 0.1 eV of VASP's. Its effect on the slabs is untested.", "warnings": ["Nothing tests how far the two crystals would react in time, or whether this interface could be grown. Other faces, endings or oxygen contents can give very different values."], "caution": "Some of these results are doubtful; see the notes after them.", "substrate": {"formula": "CdSe", "space_group": "F-43m", "lattice_lengths_A": [6.111, 6.111, 6.111], "face": "(100)", "cells_in_the_ending": 2, "outer_planes_before_relaxing": "Cd, Se₂ at 1.5 Å", "on_the_relaxed_bare_face": "each element's outermost atom lies at a depth of 0.0 Å for Cd and 0.1 Å for Se", "hse06_gap_eV": 1.39, "r2scan_rvv10_gap_without_spin_orbit_coupling_eV": 1.01, "spin_orbit_coupling_included": true, "bare_ionisation_energy_eV": 5.83, "bare_electron_affinity_eV": 4.44}, "film": {"formula": "LaP", "space_group": "Fm-3m", "lattice_lengths_A": [6.05, 6.05, 6.05], "face": "(100)", "cells_in_the_ending": 1, "outer_planes_before_relaxing": "LaP, LaP at 3.0 Å", "on_the_relaxed_bare_face": "each element's outermost atom lies at a depth of 0.0 Å for P and 0.0 Å for La", "note": "The lattice lengths are the unstrained crystal's, and the bare levels the strained film's.", "hse06_gap_eV": 0.07, "r2scan_rvv10_gap_without_spin_orbit_coupling_eV": 0.05, "spin_orbit_coupling_included": true, "bare_ionisation_energy_eV": 4.09, "bare_electron_affinity_eV": 4.01}, "fit": "2 cells of LaP(100) on 2 of CdSe(100), with [010] along [001], in 37.3 Å² and 64 atoms; the film is strained by +1.0% and +1.0% in the plane and +0.1% along its normal", "values": {"valence_offset_eV": 0.85, "conduction_offset_eV": -0.47, "work_of_separation_J_per_m2": 0.97, "shortest_distance_across_A": 2.58, "interface_dipole_eV": -0.89, "alignment": "straddling (type I), with the lower conduction edge in LaP and the higher valence edge in LaP"}, "standard_errors": {}, "definitions": {"valence_offset_eV": "The film's valence edge less the substrate's.", "conduction_offset_eV": "The film's conduction edge less the substrate's.", "work_of_separation_J_per_m2": "The energy to part the interface into two relaxed slabs, with the film still strained.", "shortest_distance_across_A": "The shortest distance between an atom of the substrate and one of the film.", "interface_dipole_eV": "How far joining raises the film's levels against the substrate's, from where a common vacuum level puts them."}, "search": ["the learned potential PET-MAD, with D3's dispersion, relaxed 32 placings of 2 pairs of endings, and has a work of separation of 0.99 J/m² for this one", "CdSe(100) is made neutral by a partly filled outer plane, and ends, before relaxing and in 2 cells of its face, in Cd, Se₂ at 1.5 Å", "LaP ends, before relaxing and in one cell of its face, in LaP, LaP at 3.0 Å"], "other_endings": ["in the same DFT with CdSe ending in Se, Cd₂ at 1.5 Å, which ranks 0.75 J/m² behind: valence offset +1.72 eV, conduction offset +0.41 eV, dipole −1.28 eV and work of separation 0.51 J/m², with a bare ionisation energy of 7.09 eV for CdSe and La–Se nearest across (its joined cell's furthest atom, of Cd, moved 0.26 Å; less sure, for charge in r²SCAN's own bands)"], "bonding": "shortest distance across 2.58 Å (P–Cd, the film's atom first); contacts within 1.17 times their covalent radii and 0.7 Å of both atoms' shortest: P–Cd 2.7 per nm² at 2.58 Å, La–Se 5.4 per nm² at 3.16 Å", "structure": {"cell_A": [[4.321, 4.321, 0.0], [-4.321, 4.321, 0.0], [0.0, 0.0, 60.48]], "symbols": "Cd Se Se Cd Cd Se Se Cd Cd Se Se Cd Cd Se Se Cd Cd Se Se Cd Cd Se Se Cd Cd Se Se Cd Cd Se Se Cd La P La P La P La P La P La P La P La P La P La P La P La P La P La P La P La P", "substrate_atoms": 32, "positions_from_the_learned_potential_A": [[4.31, 4.31, 7.42], [1.87, 4.32, 7.54], [-1.88, 4.32, 7.54], [2.16, 2.16, 9.1], [2.16, 6.48, 9.1], [-0.0, 2.15, 10.65], [-0.01, 6.5, 10.65], [-4.32, 4.32, 12.16], [0.0, 4.32, 12.16], [2.16, 4.32, 13.69], [-2.16, 4.32, 13.69], [2.16, 2.16, 15.22], [-2.16, 2.16, 15.22], [-0.0, 2.16, 16.75], [0.0, 6.48, 16.75], [-4.32, 4.32, 18.27], [0.0, 4.32, 18.27], [2.16, 4.32, 19.8], [-2.16, 4.32, 19.8], [-2.16, 6.48, 21.33], [-2.16, 2.16, 21.33], [0.0, 2.16, 22.86], [0.0, 6.48, 22.86], [-4.32, 4.32, 24.38], [0.0, 4.32, 24.38], [2.15, 4.32, 25.88], [-2.15, 4.31, 25.95], [2.09, 2.21, 27.42], [2.1, 6.42, 27.43], [-0.03, 1.93, 28.97], [-0.03, 6.71, 28.97], [-0.64, 4.33, 29.7], [-1.71, 4.32, 53.0], [0.44, 2.16, 53.06], [0.45, 2.15, 50.07], [-1.72, 4.31, 50.1], [-1.71, 4.31, 47.1], [0.45, 2.15, 47.1], [0.45, 2.15, 44.07], [-1.71, 4.31, 44.07], [-1.71, 4.31, 41.04], [0.45, 2.15, 41.04], [0.45, 2.15, 38.02], [-1.71, 4.31, 38.02], [-1.69, 4.32, 35.05], [0.44, 2.14, 35.03], [0.46, 2.1, 32.05], [-1.67, 4.32, 32.08], [2.61, 4.32, 53.0], [0.44, 6.48, 53.06], [0.45, 6.48, 50.07], [2.6, 4.31, 50.1], [2.61, 4.31, 47.1], [0.45, 6.47, 47.1], [0.45, 6.47, 44.07], [2.61, 4.31, 44.07], [2.61, 4.31, 41.04], [0.45, 6.47, 41.04], [0.45, 6.47, 38.02], [2.61, 4.31, 38.02], [2.6, 4.31, 35.01], [0.44, 6.49, 35.03], [0.47, 6.53, 32.05], [2.48, 4.32, 32.11]], "relaxed_positions_A": [[4.31, 4.31, 7.42], [1.87, 4.32, 7.54], [-1.88, 4.32, 7.54], [2.16, 2.16, 9.1], [2.16, 6.48, 9.1], [-0.0, 2.15, 10.65], [-0.01, 6.5, 10.65], [-4.32, 4.32, 12.16], [0.0, 4.32, 12.16], [2.16, 4.32, 13.69], [-2.16, 4.32, 13.69], [2.16, 2.16, 15.22], [-2.16, 2.16, 15.22], [0.0, 2.16, 16.75], [0.0, 6.48, 16.75], [-4.32, 4.32, 18.27], [0.0, 4.32, 18.27], [2.16, 4.32, 19.8], [-2.16, 4.32, 19.8], [-2.16, 6.48, 21.33], [-2.16, 2.16, 21.33], [0.0, 2.16, 22.86], [0.0, 6.48, 22.86], [-4.32, 4.32, 24.38], [0.0, 4.32, 24.38], [2.15, 4.32, 25.86], [-2.15, 4.32, 25.93], [2.1, 2.22, 27.42], [2.1, 6.42, 27.43], [-0.02, 1.93, 28.95], [-0.03, 6.71, 28.95], [-0.7, 4.32, 29.69], [-1.71, 4.33, 53.06], [0.45, 2.16, 53.12], [0.45, 2.16, 50.13], [-1.72, 4.32, 50.15], [-1.71, 4.32, 47.15], [0.45, 2.16, 47.15], [0.45, 2.16, 44.13], [-1.71, 4.32, 44.13], [-1.71, 4.32, 41.1], [0.45, 2.16, 41.1], [0.45, 2.16, 38.07], [-1.71, 4.32, 38.07], [-1.69, 4.32, 35.08], [0.45, 2.13, 35.05], [0.46, 2.11, 32.06], [-1.67, 4.32, 32.07], [2.61, 4.33, 53.06], [0.45, 6.49, 53.12], [0.45, 6.48, 50.13], [2.6, 4.32, 50.15], [2.61, 4.32, 47.15], [0.45, 6.48, 47.15], [0.45, 6.48, 44.13], [2.61, 4.32, 44.13], [2.61, 4.32, 41.1], [0.45, 6.48, 41.1], [0.45, 6.48, 38.07], [2.61, 4.32, 38.07], [2.61, 4.32, 35.05], [0.45, 6.5, 35.05], [0.46, 6.52, 32.07], [2.51, 4.32, 32.12]], "largest_force_eV_per_A": 0.045}, "notes_on_the_results": {"warnings": ["CdSe's bare levels, and so the dipole, are those of its partly filled plane, and may be far from a real surface's. So may the line-up, where the crystals hardly bond.", "r²SCAN all but closes LaP's gap, so its edges are less sure.", "Alone, the slab of CdSe has rearranged, moving an atom of Cd by 1.4 Å. Its bare levels are that slab's, and the work is measured against it."]}, "run_times": ["structure search with the learned potential PET-MAD and D3 (64 atoms): 142 s on 16 vCPUs (AMD EPYC).", "r²SCAN+rVV10 potentials and edges of a bulk crystal in our DFT code, 2 runs (2 atoms): 5 to 6 s each on 16 vCPUs (AMD EPYC, Intel Xeon).", "HSE06 band edges of a bulk crystal in our DFT code, 2 runs (2 atoms): 6 to 11 s each on 16 vCPUs (AMD EPYC, Intel Xeon).", "r²SCAN+rVV10 relaxation of a slab in our DFT code, 5 runs (32 to 64 atoms): 35 to 469 s each on 16 vCPUs (AMD EPYC).", "r²SCAN+rVV10 single point of a slab in our DFT code, 5 runs (32 to 64 atoms): 21 to 124 s each on 16 vCPUs (AMD EPYC)."]}